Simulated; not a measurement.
{"property": "binding of a point defect to a dislocation", "host": "W", "host_structure": "bcc", "dislocation": "1/2⟨111⟩ 71° mixed dislocation", "burgers_vector": "1/2⟨111⟩, 2.73 Å long", "line": "⟨111⟩", "glide_plane": "{110}", "defect": "interstitial C", "series": ["Interstitials at the 1/2⟨111⟩ 71° mixed dislocation in W, by defect", "Interstitial C at the dislocations of W, by dislocation", "Interstitial C at the 1/2⟨111⟩ 71° mixed dislocation in bcc elements, by host"], "definition": "The defect's energy in the perfect crystal less that at its best place found at the core, each over the same cell without it, so that a positive value means attraction. The defect is defined by the atoms added and removed, and may take any shape.", "cell": "A periodic cell of 609 atoms, 8.2 Å long along the line, has two straight dislocations of opposite sign. Each lies 22 Å from the nearest other, and the cell was strained to cancel its mean normal stresses across the line, which leaves shear stresses of up to 0.9 GPa. One dislocation takes the defect.", "method": "Plane-wave PAW DFT in our DFT code, at 0 K, with no vibrations or spin–orbit coupling. Every run has a cutoff of 330 eV (the middle of its fade, and below the program's default for many elements), with our DFT code's larger frozen core for W, and Gaussian smearing of 0.25 eV. PBEsol relaxed the structures, at its own lattice. The values in r²SCAN and RPBE are single points on those, scaled to each one's own volume. Each supercell's energy follows our DFT code's search for lower electronic states, magnetic ones included. The reference is a perfect supercell of 216 atoms with the same length along the line. Forces are under 0.02 eV/Å, with the atoms over 11 Å across the line from the defect held, on a 1×1×2 k-mesh that is shifted by a quarter step. Half-shifted meshes of 2×2×8 and 3×3×8 in the two cells, run from the same moments with no new search, change PBEsol's binding by -0.08 eV, which is added to each method's value. They also decide between places within 0.08 eV.", "search": "At the core the learned potential PET-MAD made 88 relaxations, from unlike hollows and other places and from random leaps. DFT relaxed 4 structures: the lowest of those. The perfect crystal was searched likewise, with 1 in DFT.", "known_errors": "This kind of calculation narrowly missed its check against measurements. r²SCAN gave 9 of 13 bindings within a factor of 1.5 (median error 18%), while H in Al, N in Fe, O in Ta and Ag in Al were 36 to 70% too weak. Differences between like cases had 13 of 16 signs right, but a median error of 53%, where 50% was allowed. That covers only the hosts Al, Fe, Ni, Cu, Ag, Ta and W. In a test with embedded-atom potentials, this cell bound a vacancy 9% more strongly in W and 9% more strongly in Fe than a cell over twice as wide. In 5 DFT repeats, a line at least half as long again changed the binding by 0.015 eV (3%) on average. In 11 random cases, a search twice as wide and from another seed changed none by over 0.03 eV (3%). On nine bindings in Al, Cu, Mo and W, eight of them in smaller cells, r²SCAN in VASP differed by 0.012 eV (2%) on average, and by at most 0.035 eV (9%). On 27 in Al, Nb and Ta it differed by 0.029 eV (4%) on average, and most for Fe, whose moments differed too: by 0.12 eV (14%) in Ta, and by 0.23 eV in Nb, where our DFT code found no binding. In 58 tests of r²SCAN, PBEsol and RPBE on small cells, these settings gave forces within 0.5% of those at 600 eV with the default cores.", "binding_energy_eV": {"PBEsol": 1.95, "r²SCAN": 1.9, "RPBE": 1.73}, "agreement": "All find attraction. They span 0.22 eV, or 12% of their mean size.", "by_place": {"about": "PBEsol's binding at each unlike place that it relaxed, on the relaxations' mesh, plus the finer meshes' change of the best place's binding. So the other rows can be 0.1 eV off.", "columns": ["x from the core's middle (Å)", "y", "the clean site's volume (% over the crystal's)", "nearest atoms", "binding (eV)"], "rows": [[0.0, 1.6, 7.0, "7 W at 2.08–2.49 Å", 1.95], [-2.5, 1.0, 4.0, "6 W at 2.08–2.21 Å", 1.8]]}, "structures_in_PBEsol": {"about": "Of the main states. Atoms are given in Å from the guest, with z along the line, and at the core y normal to {110}. The crystal's nearest neighbours are 2.73 Å apart. An interstitial's clean site is the six nearest atoms of the clean cell. A Löwdin charge depends on its basis, and suits only a comparison of the two places.", "clean_core": {"atoms_unlike_the_crystal's_by_common_neighbour_analysis_in_2.73_ang_of_line": {"other": 4}}, "at_the_core": {"ang_from_the_core's_middle": 1.6, "side": "away from the extra half-plane (stretched)", "clean_site's_Voronoi_volume_percent_over_the_crystal's": 7.0, "nearest_atoms": "7 W at 2.08–2.49 Å", "host_atoms_that_moved_over_0.3_bonds": 0, "Lowdin_charge_e": -0.76, "moment_added_to_the_cell_muB": 0.0, "atoms": ["C 0.00 0.00 0.00", "W -1.85 0.34 0.91", "W 1.86 0.34 -0.87", "W 0.01 2.32 0.01", "W -1.16 -2.02 -0.42", "W 1.17 -2.01 0.44", "W -1.49 0.38 -1.88", "W 1.55 0.38 1.91", "W 1.18 -2.05 -2.31", "W -1.17 -2.06 2.33", "W 0.05 2.45 -2.73", "W -0.02 2.44 2.75", "W -2.81 2.55 -0.98", "W 1.65 0.36 -3.54", "W -1.17 -2.03 -3.15", "W -1.62 0.35 3.57", "W 1.17 -2.03 3.17", "W 2.83 2.55 1.00"]}, "in_the_perfect_crystal": {"nearest_atoms": "6 W at 1.94–2.18 Å", "host_atoms_that_moved_over_0.3_bonds": 0, "Lowdin_charge_e": -0.68, "moment_added_to_the_cell_muB": 0.0, "atoms": ["C 0.00 0.00 0.00", "W -1.58 0.00 1.12", "W 1.58 0.00 -1.13", "W 1.27 0.00 1.76", "W -1.27 0.00 -1.76", "W 0.00 2.18 0.00", "W 0.00 -2.18 0.00", "W -0.02 2.23 2.74", "W 0.02 -2.23 -2.74", "W -0.02 -2.23 2.74", "W 0.02 2.23 -2.74", "W 2.60 2.23 0.88", "W -2.60 -2.23 -0.88", "W 2.60 -2.23 0.88", "W -2.60 2.23 -0.88", "W -1.31 0.00 3.71", "W 1.31 0.00 -3.71", "W 3.94 0.00 -0.02", "W -3.94 0.00 0.02", "W 2.62 -2.27 -1.87", "W 2.62 2.27 -1.87", "W -2.62 -2.27 1.87", "W -2.62 2.27 1.86"]}}, "run_times": ["PBEsol relaxation of the host alone in the dipole's cell, with a search for lower electronic states, in our DFT code (609 atoms): 134 s on one H200.", "a search of a defect's sites and shapes, with the learned potential PET-MAD, 2 runs (216 to 609 atoms): 216 to 414 s each on 16 vCPUs (AMD EPYC).", "PBEsol relaxation of the defect in the dipole's cell, with a search for lower electronic states, in our DFT code, 4 runs (610 atoms): 130 to 155 s each on one H100.", "PBEsol single point of the host alone in the dipole's cell, on a finer mesh, in our DFT code (609 atoms): 82 s on one H100.", "PBEsol single point of the defect in the dipole's cell, on a finer mesh, in our DFT code (610 atoms): 94 s on one H100.", "r²SCAN single point of the defect in the dipole's cell, with a search for lower electronic states, in our DFT code (610 atoms): 190 s on one H100.", "r²SCAN single point of the host alone in the dipole's cell, with a search for lower electronic states, in our DFT code (609 atoms): 190 s on one H200.", "RPBE single point of the defect in the dipole's cell, with a search for lower electronic states, in our DFT code (610 atoms): 106 s on one H100.", "RPBE single point of the host alone in the dipole's cell, with a search for lower electronic states, in our DFT code (609 atoms): 99 s on one H100.", "PBEsol relaxation of the host alone in the perfect supercell, with a search for lower electronic states, in our DFT code (216 atoms): 1,036 s on 8 vCPUs (AMD EPYC).", "PBEsol relaxation of the defect in the perfect supercell, with a search for lower electronic states, in our DFT code (217 atoms): 1,633 s on 8 vCPUs (AMD EPYC).", "PBEsol single point of the host alone in the perfect supercell, on a finer mesh, in our DFT code (216 atoms): 25 s on one H200.", "PBEsol single point of the defect in the perfect supercell, on a finer mesh, in our DFT code (217 atoms): 26 s on one H200.", "r²SCAN single point of the defect in the perfect supercell, with a search for lower electronic states, in our DFT code (217 atoms): 2,587 s on 8 vCPUs (AMD EPYC).", "r²SCAN single point of the host alone in the perfect supercell, with a search for lower electronic states, in our DFT code (216 atoms): 1,299 s on 8 vCPUs (AMD EPYC).", "RPBE single point of the defect in the perfect supercell, with a search for lower electronic states, in our DFT code (217 atoms): 1,537 s on 8 vCPUs (AMD EPYC).", "RPBE single point of the host alone in the perfect supercell, with a search for lower electronic states, in our DFT code (216 atoms): 767 s on 8 vCPUs (AMD EPYC)."]}